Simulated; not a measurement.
{"series": "Wet etching by HF₂⁻, with 1 further water molecule: Si–CH₃, with OH or F on the centre", "what_changes": "the number of F groups on the centre", "about": "These values are gathered from the members' own records, and the series may have further members that aren't given here. A pair of members is compared in the methods that have both. The methods disagree on it if two put it in opposite orders, each by more than any stated margin, and it's otherwise too close to tell if one is within that margin. Signs are counted likewise. A percentage is null where the mean size is within the margin. Agreement between methods doesn't show that they're right.", "quantities": [{"quantity": "the free-energy barrier at 25 °C, in kJ/mol, as the largest rise from the separate reactants, their complex or an intermediate", "methods_and_checks": ["Each cluster is a free molecule, whose name gives the bond that breaks after a dash, or as atoms 1 and 2 of its SMILES, and one step's rate isn't a film's etch rate. The functionals' values are def2-TZVPD single points by PySCF 2.15.1, in SMD water unless another continuum is named, on B3LYP-D4's structures, which a learned potential proposed, and with B3LYP-D4's vibrations. Any CCSD(T) is Psi4 1.11's DLPNO, with MP2's correction to the basis limit and ωB97M-V's solvation. The separate reactants are the cluster alone, and the etchant with its waters, each at 1 mol/L but for water, which is pure. Every method's barrier is along the path whose top is the lowest found by ωB97M-V, though it may start from a minimum beside that path, and every method's highest free energy is on that same path, which needn't be the lowest by the other methods. These calculations missed their check against measurements. ωB97M-V's barriers are 13 kJ/mol (17%) off on average for molecules in water, and order 49 of 53 clearly different pairs rightly, but its differences are about as far off as the measured ones are large. Against films' etch rates it's 27 kJ/mol (30%) off for Si, Ge and their compounds, and 44 (54%) too low for metals' oxides. It orders only 24 of 35 clear pairs of films rightly, and wrongly makes nitride faster than silica in dilute HF, and Ge slower than Si in H₂O₂.", "The continuum alone hydrates a small ion too weakly, so with few waters the separate reactants lie too high, by tens of kJ/mol where there are none, and the levels above them are too low. The barrier can still be much higher, with so little water to carry a proton or hydrate the group that leaves."], "members": [{"member": "Si(OH)₃–CH₃", "note": "Associative. Its record lists a doubt.", "ωB97M-V": 147.5, "PBE0-D3(BJ)": 153.0, "r²SCAN-D4": 135.2, "LC-ωPBE-D3(BJ)": 159.1, "CCSD(T)": 152.3, "ωB97M-V in C-PCM": 155.1}, {"member": "SiF₃–CH₃", "note": "Associative. Its record lists a doubt.", "ωB97M-V": 120.5, "PBE0-D3(BJ)": 131.1, "r²SCAN-D4": 107.5, "LC-ωPBE-D3(BJ)": 132.1, "CCSD(T)": 133.3, "ωB97M-V in C-PCM": 129.0}], "agreement": {"margin": 4.0, "all methods": {"on_each_member's_sign": {"agree": 2, "disagree": 0}, "on_each_pair's_order": {"agree": 1, "disagree": 0}}, "PBE0-D3(BJ) against ωB97M-V": {"on_each_member's_sign": {"agree": 2, "disagree": 0}, "on_each_pair's_order": {"agree": 1, "disagree": 0}, "mean_difference": 8.05, "mean_absolute_difference_as_percent_of_the_mean_size": 6.0, "mean_absolute_difference_in_changes_between_members_as_percent_of_their_mean_size": 18.9}, "r²SCAN-D4 against ωB97M-V": {"on_each_member's_sign": {"agree": 2, "disagree": 0}, "on_each_pair's_order": {"agree": 1, "disagree": 0}, "mean_difference": -12.7, "mean_absolute_difference_as_percent_of_the_mean_size": 9.4, "mean_absolute_difference_in_changes_between_members_as_percent_of_their_mean_size": 2.6}, "LC-ωPBE-D3(BJ) against ωB97M-V": {"on_each_member's_sign": {"agree": 2, "disagree": 0}, "on_each_pair's_order": {"agree": 1, "disagree": 0}, "mean_difference": 11.6, "mean_absolute_difference_as_percent_of_the_mean_size": 8.7, "mean_absolute_difference_in_changes_between_members_as_percent_of_their_mean_size": 0.0}, "CCSD(T) against ωB97M-V": {"on_each_member's_sign": {"agree": 2, "disagree": 0}, "on_each_pair's_order": {"agree": 1, "disagree": 0}, "mean_difference": 8.8, "mean_absolute_difference_as_percent_of_the_mean_size": 6.6, "mean_absolute_difference_in_changes_between_members_as_percent_of_their_mean_size": 29.6}, "ωB97M-V in C-PCM against ωB97M-V": {"on_each_member's_sign": {"agree": 2, "disagree": 0}, "on_each_pair's_order": {"agree": 1, "disagree": 0}, "mean_difference": 8.05, "mean_absolute_difference_as_percent_of_the_mean_size": 6.0, "mean_absolute_difference_in_changes_between_members_as_percent_of_their_mean_size": 3.3}}}, {"quantity": "the path's highest free energy above the separate reactants at 25 °C, in kJ/mol", "methods_and_checks": ["Each cluster is a free molecule, whose name gives the bond that breaks after a dash, or as atoms 1 and 2 of its SMILES, and one step's rate isn't a film's etch rate. The functionals' values are def2-TZVPD single points by PySCF 2.15.1, in SMD water unless another continuum is named, on B3LYP-D4's structures, which a learned potential proposed, and with B3LYP-D4's vibrations. Any CCSD(T) is Psi4 1.11's DLPNO, with MP2's correction to the basis limit and ωB97M-V's solvation. The separate reactants are the cluster alone, and the etchant with its waters, each at 1 mol/L but for water, which is pure. Every method's barrier is along the path whose top is the lowest found by ωB97M-V, though it may start from a minimum beside that path, and every method's highest free energy is on that same path, which needn't be the lowest by the other methods. These calculations missed their check against measurements. ωB97M-V's barriers are 13 kJ/mol (17%) off on average for molecules in water, and order 49 of 53 clearly different pairs rightly, but its differences are about as far off as the measured ones are large. Against films' etch rates it's 27 kJ/mol (30%) off for Si, Ge and their compounds, and 44 (54%) too low for metals' oxides. It orders only 24 of 35 clear pairs of films rightly, and wrongly makes nitride faster than silica in dilute HF, and Ge slower than Si in H₂O₂.", "The continuum alone hydrates a small ion too weakly, so with few waters the separate reactants lie too high, by tens of kJ/mol where there are none, and the levels above them are too low. The barrier can still be much higher, with so little water to carry a proton or hydrate the group that leaves."], "members": [{"member": "Si(OH)₃–CH₃", "ωB97M-V": 147.5, "PBE0-D3(BJ)": 153.0, "r²SCAN-D4": 135.0, "LC-ωPBE-D3(BJ)": 159.1, "CCSD(T)": 152.3, "ωB97M-V in C-PCM": 155.1}, {"member": "SiF₃–CH₃", "ωB97M-V": 120.5, "PBE0-D3(BJ)": 131.1, "r²SCAN-D4": 107.5, "LC-ωPBE-D3(BJ)": 132.1, "CCSD(T)": 133.3, "ωB97M-V in C-PCM": 129.0}], "agreement": {"margin": 4.0, "all methods": {"on_each_member's_sign": {"agree": 2, "disagree": 0}, "on_each_pair's_order": {"agree": 1, "disagree": 0}}, "PBE0-D3(BJ) against ωB97M-V": {"on_each_member's_sign": {"agree": 2, "disagree": 0}, "on_each_pair's_order": {"agree": 1, "disagree": 0}, "mean_difference": 8.05, "mean_absolute_difference_as_percent_of_the_mean_size": 6.0, "mean_absolute_difference_in_changes_between_members_as_percent_of_their_mean_size": 18.9}, "r²SCAN-D4 against ωB97M-V": {"on_each_member's_sign": {"agree": 2, "disagree": 0}, "on_each_pair's_order": {"agree": 1, "disagree": 0}, "mean_difference": -12.8, "mean_absolute_difference_as_percent_of_the_mean_size": 9.5, "mean_absolute_difference_in_changes_between_members_as_percent_of_their_mean_size": 1.9}, "LC-ωPBE-D3(BJ) against ωB97M-V": {"on_each_member's_sign": {"agree": 2, "disagree": 0}, "on_each_pair's_order": {"agree": 1, "disagree": 0}, "mean_difference": 11.6, "mean_absolute_difference_as_percent_of_the_mean_size": 8.7, "mean_absolute_difference_in_changes_between_members_as_percent_of_their_mean_size": 0.0}, "CCSD(T) against ωB97M-V": {"on_each_member's_sign": {"agree": 2, "disagree": 0}, "on_each_pair's_order": {"agree": 1, "disagree": 0}, "mean_difference": 8.8, "mean_absolute_difference_as_percent_of_the_mean_size": 6.6, "mean_absolute_difference_in_changes_between_members_as_percent_of_their_mean_size": 29.6}, "ωB97M-V in C-PCM against ωB97M-V": {"on_each_member's_sign": {"agree": 2, "disagree": 0}, "on_each_pair's_order": {"agree": 1, "disagree": 0}, "mean_difference": 8.05, "mean_absolute_difference_as_percent_of_the_mean_size": 6.0, "mean_absolute_difference_in_changes_between_members_as_percent_of_their_mean_size": 3.3}}}]}